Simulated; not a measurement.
{"material": "P4/ncc Sr₃SiO₅(101) on P-3m1 MgAl₂C₂(10-11)", "family": "junctions of semiconductors and insulators", "design": {"substrate": "MgAl2C2", "film": "Sr3SiO5", "fit": 1}, "method": "One abrupt interface between two stoichiometric slabs in vacuum, at 0 K, with the film strained to the substrate. Indices are on the axes of each space group's standard setting. Each crystal was relaxed beforehand in r²SCAN+rVV10 in VASP. The learned potential PET-MAD ranked its faces and endings, and with D3 chose the arrangement, and but for magnetic metals and some other magnets set the film's thinning and inner displacements and each slab's far face, which DFT holds as they are. r²SCAN+rVV10 in our DFT code (PAW, 480 eV, dipole correction) relaxed up to 6 Å on each side of the interface, and the same atoms of each slab alone, for up to three pairs of endings. The values are those of the pair with the highest work of separation less the cost of its two cuts, which is the potential's less what the bare slabs gain in DFT. Band edges are those of the unstrained bulk crystals in HSE06, plus any spin–orbit shift from r²SCAN in VASP, lined up by the atoms' potentials in each slab's middle, and followed to the interface along any field there.", "check_against_measurements": {"summary": "The valence offsets were compared with published measurements on 103 pairs, whatever face was measured, and the conduction offsets on 40, many of them derived from measured gaps. They were 0.91 and 0.93 eV off (root mean square). Half of the valence offsets were within 0.38 eV, but 19 missed by over 1 eV, and the worst by 3.9 eV. Sorted afterwards, those with a face that is said to be made neutral by a partly filled plane, or with a warning of a field, did no better than predicting no change, and those with a gap of over 6 eV were about 1.2 eV off. The work and the dipole are unchecked. About a fifth of the library was added after this comparison: most of its magnets, ordered alloys and semimetals, every crystal of over 24 atoms, and those with Pr, Nd or a noble gas.", "properties": {"valence offset": {"bar": "missed, with a mean error in a change of 0.92 eV, against a bar of 0.35 and 1.76 for predicting no change", "least_change_taken_as_resolved": "0.95 eV"}, "conduction offset": {"bar": "missed, with a mean error in a change of 0.70 eV, against a bar of 0.35 and 1.42 for predicting no change", "least_change_taken_as_resolved": "0.95 eV"}}}, "warnings": ["Only those faces of Sr₃SiO₅ that have small cells were tried, so it may have one of lower energy.", "Nothing tests how far the two crystals would react in time, or whether this interface could be grown. Other faces, endings or oxygen contents can give very different values."], "caution": "Some of these results are doubtful; see the notes after them.", "substrate": {"formula": "MgAl2C2", "space_group": "P-3m1", "lattice_lengths_A": [3.366, 3.366, 5.76], "face": "(10-11)", "cells_in_the_ending": 1, "outer_planes_before_relaxing": "Al, MgC at 0.7 Å, C at 1.0 Å, Al at 1.6 Å", "on_the_relaxed_bare_face": "each element's outermost atom lies at a depth of 0.0 Å for Al, 0.4 Å for C and 0.6 Å for Mg", "hse06_gap_eV": 2.53, "r2scan_rvv10_gap_without_spin_orbit_coupling_eV": 2.13, "spin_orbit_coupling_included": false, "bare_ionisation_energy_eV": 4.1, "bare_electron_affinity_eV": 1.58}, "film": {"formula": "Sr3SiO5", "space_group": "P4/ncc", "lattice_lengths_A": [6.902, 6.902, 10.787], "face": "(101)", "cells_in_the_ending": 1, "outer_planes_before_relaxing": "O₃, Sr₂O at 1.1 Å, Sr₂Si₂O₂ at 1.4 Å, Sr₂O at 1.8 Å (the cut goes through a plane of O₄, and leaves it partly filled, with O₃)", "on_the_relaxed_bare_face": "each element's outermost atom lies at a depth of 0.0 Å for O, 0.5 Å for Sr and 1.0 Å for Si", "note": "The lattice lengths are the unstrained crystal's, and the bare levels the strained film's.", "hse06_gap_eV": 5.61, "r2scan_rvv10_gap_without_spin_orbit_coupling_eV": 4.64, "spin_orbit_coupling_included": true, "bare_ionisation_energy_eV": 5.89, "bare_electron_affinity_eV": 0.28}, "fit": "1 cell of Sr₃SiO₅(101) on 4 of MgAl₂C₂(10-11), with [010] along [1-210], in 86.9 Å² and 266 atoms; the film is strained by +0.8% and −2.5% in the plane and +0.6% along its normal", "values": {"valence_offset_eV": -2.91, "conduction_offset_eV": 0.18, "work_of_separation_J_per_m2": 1.38, "shortest_distance_across_A": 1.76, "interface_dipole_eV": -1.12, "alignment": "straddling (type I), with the lower conduction edge in MgAl₂C₂ and the higher valence edge in MgAl₂C₂"}, "standard_errors": {}, "definitions": {"valence_offset_eV": "The film's valence edge less the substrate's.", "conduction_offset_eV": "The film's conduction edge less the substrate's.", "work_of_separation_J_per_m2": "The energy to part the interface into two relaxed slabs, with the film still strained.", "shortest_distance_across_A": "The shortest distance between an atom of the substrate and one of the film.", "interface_dipole_eV": "How far joining raises the film's levels against the substrate's, from where a common vacuum level puts them."}, "search": ["the learned potential PET-MAD, with D3's dispersion, relaxed 32 placings of 2 pairs of endings, and has a work of separation of 1.53 J/m² for this one", "MgAl₂C₂ ends, before relaxing and in one cell of its face, in Al, MgC at 0.7 Å, C at 1.0 Å, Al at 1.6 Å", "Sr₃SiO₅ ends, before relaxing and in one cell of its face, in O₃, Sr₂O at 1.1 Å, Sr₂Si₂O₂ at 1.4 Å, Sr₂O at 1.8 Å (the cut goes through a plane of O₄, and leaves it partly filled, with O₃)"], "other_endings": ["in the same DFT with Sr₃SiO₅ ending in O₂, O at 0.5 Å, Sr₂O at 1.2 Å, Sr₂Si₂O₂ at 1.6 Å (the cut goes through a plane of O₄, and leaves it partly filled, with O₂), which ranks 0.09 J/m² behind: valence offset −2.84 eV, conduction offset +0.24 eV, dipole −1.02 eV and work of separation 1.35 J/m², with a bare ionisation energy of 5.92 eV for Sr₃SiO₅ and O–Al nearest across (its joined cell's furthest atom, of O, moved 1.23 Å; less sure, for a rearranged joined cell)"], "bonding": "shortest distance across 1.76 Å (O–Al, the film's atom first); contacts within 1.17 times their covalent radii and 0.7 Å of both atoms' shortest: O–Al 4.6 per nm² at 1.76–1.95 Å, Sr–C 2.3 per nm² at 2.87–3.00 Å, Sr–Mg 4.6 per nm² at 3.49–3.75 Å", "structure": {"cell_A": [[-6.732, 0.0, 0.0], [0.0, -12.912, 0.0], [0.0, 0.0, 51.84]], "symbols": "Al C Mg C Al Al C Mg C Al Al C Mg C Al Al C Mg C Al Al C Mg C Al Al C Mg C Al Al C Mg C Al Al C Mg C Al Al C Mg C Al Al C Mg C Al Al C Mg C Al Al C Mg C Al Al C Mg C Al Al C Mg C Al Al C Mg C Al Al C Mg C Al Al C Mg C Al Al C Mg C Al Al C Mg C Al Al C Mg C Al Al C Mg C Al Al C Mg C Al Al C Mg C Al Al C Mg C Al Al C Mg C Al Al C Mg C Al Al C Mg C Al Al C Mg C Al O O O Sr Sr O O Sr Si Si Sr O O Sr Sr O O O O O O Sr Sr O O Sr Si Si Sr O O Sr Sr O O O O O O Sr Sr O O Sr Si Si Sr O O Sr Sr O O O O O O Sr Sr O O Sr Si Si Sr O O Sr Sr O O O O O O Sr Sr O O Sr Si Si Sr O O Sr Sr O O O O O O Sr Sr O O Sr Si Si Sr O O Sr Sr O O O O O O Sr Sr O O Sr Si Si Sr O O Sr Sr O O O", "substrate_atoms": 140, "positions_from_the_learned_potential_A": [[-5.05, -4.19, 6.8], [-3.37, -3.28, 7.24], [-5.05, -1.33, 7.37], [-5.05, -6.05, 7.61], [-3.37, -5.28, 8.32], [-3.37, -2.8, 9.2], [-5.05, -1.95, 9.87], [-3.37, -0.13, 10.08], [-3.37, -4.77, 10.25], [-5.05, -3.9, 10.88], [-5.05, -1.49, 11.83], [-3.37, -0.63, 12.49], [-3.37, -5.27, 12.66], [-5.05, -3.44, 12.82], [-3.37, -2.59, 13.48], [-3.37, -0.17, 14.43], [-3.37, -5.77, 15.09], [-5.05, -3.95, 15.26], [-3.37, -2.12, 15.42], [-5.05, -1.27, 16.08], [-3.37, -5.31, 17.03], [-5.05, -4.46, 17.69], [-3.37, -2.63, 17.86], [-5.05, -0.81, 18.02], [-5.05, -6.42, 18.68], [-5.05, -3.99, 19.62], [-3.39, -3.14, 20.24], [-5.08, -1.31, 20.45], [-5.05, -5.99, 20.62], [-3.37, -5.09, 21.26], [-3.42, -2.7, 22.23], [-5.1, -1.88, 23.0], [-5.03, -6.53, 23.0], [-3.35, -4.6, 23.18], [-5.1, -3.9, 23.78], [-1.69, -4.19, 6.8], [-0.0, -3.28, 7.24], [-1.68, -1.33, 7.37], [-1.68, -6.05, 7.61], [-0.0, -5.28, 8.32], [-0.0, -2.8, 9.2], [-1.68, -1.95, 9.87], [-0.0, -0.13, 10.08], [-6.73, -4.77, 10.25], [-1.68, -3.9, 10.88], [-1.68, -1.49, 11.83], [-6.73, -0.63, 12.49], [-0.0, -5.27, 12.66], [-1.68, -3.44, 12.82], [-6.73, -2.59, 13.48], [-0.0, -0.17, 14.43], [-6.73, -5.77, 15.09], [-1.68, -3.95, 15.26], [-0.0, -2.12, 15.42], [-1.68, -1.27, 16.08], [-0.0, -5.31, 17.03], [-1.68, -4.46, 17.69], [-0.0, -2.63, 17.86], [-1.68, -0.81, 18.02], [-1.68, -6.42, 18.68], [-1.69, -3.98, 19.62], [-6.73, -3.13, 20.23], [-1.71, -1.34, 20.48], [-1.69, -5.98, 20.61], [-0.01, -5.09, 21.24], [-0.03, -2.68, 22.21], [-1.73, -1.79, 22.75], [-1.66, -6.39, 22.98], [-0.09, -4.63, 23.12], [-1.69, -3.59, 23.86], [-3.37, -10.64, 6.8], [-1.68, -9.74, 7.24], [-3.36, -7.79, 7.37], [-3.37, -12.51, 7.61], [-1.69, -11.74, 8.32], [-1.68, -9.26, 9.2], [-3.37, -8.41, 9.87], [-1.68, -6.58, 10.08], [-1.68, -11.22, 10.25], [-3.37, -10.35, 10.88], [-3.37, -7.94, 11.83], [-1.68, -7.09, 12.49], [-1.68, -11.72, 12.66], [-3.37, -9.9, 12.82], [-1.68, -9.04, 13.48], [-1.68, -6.63, 14.43], [-1.68, -12.23, 15.09], [-3.37, -10.41, 15.26], [-1.68, -8.58, 15.42], [-3.37, -7.73, 16.08], [-1.68, -11.77, 17.03], [-3.37, -10.91, 17.69], [-1.68, -9.09, 17.86], [-3.37, -7.26, 18.02], [-3.37, -12.86, 18.69], [-3.37, -10.45, 19.67], [-1.67, -9.56, 20.31], [-3.35, -7.8, 20.46], [-3.38, -12.38, 20.64], [-1.66, -11.53, 21.26], [-1.63, -9.11, 22.33], [-3.3, -8.35, 23.16], [-3.36, -0.19, 22.94], [-1.56, -11.1, 23.15], [-3.22, -10.42, 23.87], [-0.0, -10.64, 6.8], [-5.05, -9.74, 7.24], [-6.73, -7.79, 7.37], [-0.0, -12.51, 7.61], [-5.05, -11.74, 8.32], [-5.05, -9.26, 9.2], [-6.73, -8.41, 9.87], [-5.05, -6.58, 10.08], [-5.05, -11.22, 10.25], [-0.0, -10.35, 10.88], [-0.0, -7.94, 11.83], [-5.05, -7.09, 12.49], [-5.05, -11.72, 12.66], [-0.0, -9.9, 12.82], [-5.05, -9.04, 13.48], [-5.05, -6.63, 14.43], [-5.05, -12.23, 15.09], [-0.0, -10.41, 15.26], [-5.05, -8.58, 15.42], [-6.73, -7.73, 16.08], [-5.05, -11.77, 17.03], [-6.73, -10.91, 17.69], [-5.05, -9.09, 17.86], [-0.0, -7.26, 18.02], [-0.0, -12.87, 18.69], [-6.71, -10.45, 19.66], [-5.04, -9.58, 20.39], [-6.69, -7.8, 20.47], [-6.71, -12.39, 20.61], [-5.06, -11.53, 21.37], [-4.98, -9.12, 22.43], [-6.68, -8.28, 23.13], [-0.14, -0.08, 23.02], [-5.01, -11.1, 23.39], [-6.72, -10.21, 23.96], [-2.57, -12.2, 44.95], [-4.5, -2.19, 45.04], [-5.89, -6.84, 44.86], [-5.67, -9.37, 44.3], [-2.45, -2.97, 44.57], [-3.63, -5.24, 44.27], [-0.08, -11.52, 44.23], [-1.35, -6.51, 43.79], [-4.56, -6.55, 43.96], [-1.29, -12.66, 44.05], [-4.74, -0.15, 44.15], [-3.6, -7.91, 43.98], [-0.71, -1.26, 44.07], [-5.72, -3.6, 43.78], [-2.44, -10.06, 43.54], [-1.82, -12.36, 42.51], [-1.1, -4.38, 42.84], [-5.11, -6.26, 42.43], [-0.45, -8.66, 42.57], [-4.49, -10.37, 42.47], [-3.31, -2.29, 42.24], [-6.59, -11.32, 41.48], [-3.25, -4.78, 41.49], [-5.23, -0.5, 41.53], [-2.11, -7.03, 41.27], [-1.05, -1.77, 41.3], [-1.11, -8.32, 41.1], [-4.43, -1.87, 41.14], [-4.44, -8.26, 41.03], [-5.48, -3.13, 41.13], [-1.91, -9.68, 40.71], [-6.58, -5.29, 40.73], [-3.24, -11.83, 40.69], [-0.06, -7.85, 39.94], [-1.11, -12.71, 39.79], [-3.76, -1.59, 39.66], [-1.84, -3.98, 39.62], [-4.48, -5.78, 39.49], [-5.53, -10.63, 39.35], [-5.72, -0.25, 38.56], [-2.36, -6.72, 38.56], [-3.76, -8.76, 38.55], [-0.07, -2.47, 38.26], [-1.11, -10.23, 38.21], [-4.48, -10.18, 38.18], [-1.11, -3.72, 38.18], [-4.48, -3.67, 38.15], [-3.43, -11.43, 38.1], [-0.39, -5.14, 37.81], [-5.72, -7.19, 37.8], [-2.36, -0.74, 37.8], [-2.16, -3.28, 37.01], [-1.11, -8.13, 36.87], [-5.2, -9.93, 36.74], [-0.39, -12.32, 36.7], [-4.48, -1.2, 36.57], [-3.43, -6.05, 36.43], [-6.6, -2.14, 35.64], [-3.24, -8.58, 35.63], [-5.2, -4.19, 35.62], [-2.17, -10.81, 35.34], [-1.11, -5.65, 35.29], [-1.11, -12.06, 35.25], [-4.48, -5.6, 35.26], [-4.48, -12.01, 35.22], [-5.53, -6.85, 35.17], [-1.83, -0.56, 34.88], [-6.6, -9.08, 34.88], [-3.24, -2.61, 34.87], [-0.06, -11.61, 34.09], [-1.11, -3.55, 33.94], [-3.76, -5.34, 33.82], [-1.84, -7.73, 33.77], [-4.48, -9.53, 33.64], [-5.53, -1.47, 33.5], [-5.72, -4.0, 32.71], [-2.36, -10.47, 32.71], [-3.76, -12.52, 32.7], [-0.07, -6.22, 32.42], [-1.11, -1.07, 32.36], [-4.48, -1.02, 32.33], [-1.11, -7.47, 32.33], [-4.48, -7.42, 32.3], [-3.43, -2.27, 32.25], [-0.39, -8.89, 31.96], [-5.72, -10.94, 31.95], [-2.36, -4.5, 31.96], [-2.16, -7.03, 31.16], [-1.11, -11.88, 31.02], [-5.2, -0.76, 30.89], [-0.39, -3.16, 30.85], [-4.51, -5.02, 30.72], [-3.41, -9.83, 30.33], [-6.59, -5.96, 29.85], [-3.23, -12.33, 29.73], [-5.29, -8.03, 29.84], [-2.17, -1.68, 29.43], [-1.07, -9.35, 29.49], [-1.14, -2.96, 29.42], [-4.55, -9.36, 29.26], [-4.55, -2.87, 29.52], [-5.56, -10.65, 29.12], [-1.81, -4.44, 29.2], [-6.7, -12.89, 29.04], [-3.31, -6.41, 29.05], [-0.1, -2.6, 28.21], [-1.05, -7.41, 27.81], [-4.04, -8.95, 27.75], [-1.69, -11.23, 27.98], [-4.59, -0.4, 27.64], [-5.47, -5.49, 27.75], [-5.8, -7.69, 26.54], [-2.56, -1.46, 26.79], [-3.66, -3.52, 27.37], [-0.3, -10.05, 25.87], [-1.07, -4.83, 26.83], [-4.42, -4.77, 26.71], [-1.39, -11.24, 26.38], [-4.93, -11.27, 26.57], [-3.41, -6.01, 26.38], [-0.7, -12.68, 26.09], [-6.02, -1.81, 25.93], [-2.41, -8.19, 25.95], [-2.8, -10.73, 25.67], [-1.4, -3.02, 25.49], [-5.36, -4.16, 25.54]], "relaxed_positions_A": [[-5.05, -4.19, 6.8], [-3.37, -3.28, 7.24], [-5.05, -1.33, 7.37], [-5.05, -6.05, 7.61], [-3.37, -5.28, 8.32], [-3.37, -2.8, 9.2], [-5.05, -1.95, 9.87], [-3.37, -0.13, 10.08], [-3.37, -4.77, 10.25], [-5.05, -3.9, 10.88], [-5.05, -1.49, 11.83], [-3.37, -0.63, 12.49], [-3.37, -5.27, 12.66], [-5.05, -3.44, 12.82], [-3.37, -2.59, 13.48], [-3.37, -0.17, 14.43], [-3.37, -5.77, 15.09], [-5.05, -3.95, 15.26], [-3.37, -2.12, 15.42], [-5.05, -1.27, 16.08], [-3.37, -5.31, 17.03], [-5.05, -4.46, 17.69], [-3.37, -2.63, 17.86], [-5.05, -0.81, 18.02], [-5.05, -6.42, 18.68], [-5.04, -3.99, 19.62], [-3.38, -3.15, 20.28], [-5.06, -1.33, 20.41], [-5.04, -5.99, 20.63], [-3.36, -5.1, 21.27], [-3.4, -2.72, 22.27], [-5.06, -1.91, 23.12], [-5.04, -6.56, 22.99], [-3.34, -4.64, 23.2], [-5.09, -3.94, 23.81], [-1.69, -4.19, 6.8], [-0.0, -3.28, 7.24], [-1.68, -1.33, 7.37], [-1.68, -6.05, 7.61], [-0.0, -5.28, 8.32], [-0.0, -2.8, 9.2], [-1.68, -1.95, 9.87], [-0.0, -0.13, 10.08], [-6.73, -4.77, 10.25], [-1.68, -3.9, 10.88], [-1.68, -1.49, 11.83], [-6.73, -0.63, 12.49], [0.0, -5.27, 12.66], [-1.68, -3.44, 12.82], [-6.73, -2.59, 13.48], [0.0, -0.17, 14.43], [-6.73, -5.77, 15.09], [-1.68, -3.95, 15.26], [0.0, -2.12, 15.42], [-1.68, -1.27, 16.08], [0.0, -5.31, 17.03], [-1.68, -4.46, 17.69], [0.0, -2.63, 17.86], [-1.68, -0.81, 18.02], [-1.68, -6.42, 18.68], [-1.69, -3.99, 19.63], [-6.72, -3.14, 20.27], [-1.7, -1.35, 20.5], [-1.69, -5.98, 20.61], [-0.0, -5.1, 21.23], [0.0, -2.68, 22.25], [-1.72, -1.8, 22.81], [-1.64, -6.42, 22.99], [-0.06, -4.67, 23.13], [-1.66, -3.67, 23.85], [-3.37, -10.64, 6.8], [-1.68, -9.74, 7.24], [-3.36, -7.79, 7.37], [-3.37, -12.51, 7.61], [-1.69, -11.74, 8.32], [-1.68, -9.26, 9.2], [-3.37, -8.41, 9.87], [-1.68, -6.58, 10.08], [-1.68, -11.22, 10.25], [-3.37, -10.35, 10.88], [-3.37, -7.94, 11.83], [-1.68, -7.09, 12.49], [-1.68, -11.72, 12.66], [-3.37, -9.9, 12.82], [-1.68, -9.04, 13.48], [-1.68, -6.63, 14.43], [-1.68, -12.23, 15.09], [-3.37, -10.41, 15.26], [-1.68, -8.58, 15.42], [-3.37, -7.73, 16.08], [-1.68, -11.77, 17.03], [-3.37, -10.91, 17.69], [-1.68, -9.09, 17.86], [-3.37, -7.26, 18.02], [-3.37, -12.86, 18.69], [-3.38, -10.45, 19.67], [-1.68, -9.57, 20.33], [-3.36, -7.8, 20.43], [-3.39, -12.39, 20.64], [-1.67, -11.53, 21.26], [-1.66, -9.13, 22.35], [-3.33, -8.39, 23.22], [-3.36, -0.19, 22.92], [-1.59, -11.13, 23.17], [-3.26, -10.44, 23.88], [-0.0, -10.64, 6.8], [-5.05, -9.74, 7.24], [-6.73, -7.79, 7.37], [-0.0, -12.51, 7.61], [-5.05, -11.74, 8.32], [-5.05, -9.26, 9.2], [-6.73, -8.41, 9.87], [-5.05, -6.58, 10.08], [-5.05, -11.22, 10.25], [-0.0, -10.35, 10.88], [0.0, -7.94, 11.83], [-5.05, -7.09, 12.49], [-5.05, -11.72, 12.66], [0.0, -9.9, 12.82], [-5.05, -9.04, 13.48], [-5.05, -6.63, 14.43], [-5.05, -12.23, 15.09], [0.0, -10.41, 15.26], [-5.05, -8.58, 15.42], [-6.73, -7.73, 16.08], [-5.05, -11.77, 17.03], [-6.73, -10.91, 17.69], [-5.05, -9.09, 17.86], [0.0, -7.26, 18.02], [-0.0, -12.87, 18.68], [-6.72, -10.45, 19.66], [-5.05, -9.59, 20.41], [-6.71, -7.81, 20.47], [-6.72, -12.4, 20.62], [-5.07, -11.54, 21.36], [-5.0, -9.15, 22.44], [-6.71, -8.31, 23.15], [-0.14, -0.08, 23.01], [-5.04, -11.14, 23.4], [-6.76, -10.24, 23.96], [-2.54, -12.22, 44.94], [-4.48, -2.22, 45.03], [-5.86, -6.87, 44.85], [-5.64, -9.4, 44.29], [-2.43, -3.0, 44.56], [-3.6, -5.27, 44.26], [-0.06, -11.55, 44.22], [-1.33, -6.54, 43.78], [-4.54, -6.58, 43.95], [-1.27, -12.68, 44.04], [-4.71, -0.18, 44.13], [-3.58, -7.94, 43.97], [-0.68, -1.29, 44.05], [-5.7, -3.63, 43.77], [-2.42, -10.09, 43.53], [-1.8, -12.39, 42.5], [-1.07, -4.41, 42.83], [-5.09, -6.29, 42.42], [-0.43, -8.68, 42.56], [-4.46, -10.4, 42.45], [-3.28, -2.32, 42.22], [-6.57, -11.34, 41.47], [-3.23, -4.8, 41.47], [-5.21, -0.53, 41.52], [-2.09, -7.06, 41.26], [-1.03, -1.8, 41.28], [-1.09, -8.34, 41.09], [-4.41, -1.9, 41.13], [-4.42, -8.28, 41.02], [-5.46, -3.16, 41.11], [-1.89, -9.71, 40.69], [-6.56, -5.32, 40.71], [-3.22, -11.86, 40.68], [-0.04, -7.88, 39.92], [-1.09, -12.74, 39.78], [-3.73, -1.62, 39.65], [-1.81, -4.01, 39.61], [-4.46, -5.81, 39.48], [-5.51, -10.66, 39.34], [-5.7, -0.28, 38.54], [-2.33, -6.75, 38.55], [-3.74, -8.79, 38.54], [-0.04, -2.5, 38.25], [-1.09, -10.26, 38.2], [-4.46, -10.21, 38.17], [-1.09, -3.75, 38.17], [-4.45, -3.7, 38.14], [-3.41, -11.46, 38.09], [-0.37, -5.17, 37.8], [-5.7, -7.22, 37.79], [-2.33, -0.77, 37.79], [-2.14, -3.3, 37.0], [-1.09, -8.16, 36.86], [-5.18, -9.95, 36.73], [-0.37, -12.34, 36.68], [-4.46, -1.23, 36.56], [-3.41, -6.08, 36.41], [-6.58, -2.16, 35.63], [-3.21, -8.61, 35.62], [-5.18, -4.21, 35.61], [-2.14, -10.84, 35.33], [-1.09, -5.68, 35.28], [-1.09, -12.08, 35.24], [-4.46, -5.63, 35.24], [-4.46, -12.03, 35.21], [-5.5, -6.88, 35.16], [-1.81, -0.59, 34.87], [-6.58, -9.1, 34.87], [-3.21, -2.64, 34.86], [-0.04, -11.63, 34.07], [-1.09, -3.58, 33.93], [-3.73, -5.37, 33.8], [-1.81, -7.76, 33.76], [-4.46, -9.56, 33.63], [-5.51, -1.5, 33.49], [-5.7, -4.03, 32.7], [-2.33, -10.5, 32.7], [-3.74, -12.54, 32.69], [-0.04, -6.25, 32.4], [-1.09, -1.1, 32.35], [-4.46, -1.05, 32.32], [-1.09, -7.5, 32.32], [-4.45, -7.45, 32.29], [-3.41, -2.3, 32.24], [-0.37, -8.92, 31.95], [-5.7, -10.97, 31.94], [-2.33, -4.52, 31.94], [-2.14, -7.05, 31.15], [-1.09, -11.91, 31.01], [-5.18, -0.79, 30.88], [-0.37, -3.18, 30.83], [-4.48, -5.05, 30.77], [-3.4, -9.83, 30.38], [-6.57, -5.93, 29.85], [-3.23, -12.35, 29.65], [-5.27, -8.03, 29.9], [-2.12, -1.65, 29.49], [-1.05, -9.33, 29.49], [-1.13, -2.94, 29.41], [-4.53, -9.35, 29.3], [-4.48, -2.87, 29.45], [-5.54, -10.63, 29.14], [-1.86, -4.4, 29.22], [-6.73, -12.93, 28.99], [-3.29, -6.43, 29.04], [-0.04, -2.64, 28.24], [-0.99, -7.37, 27.83], [-4.01, -8.9, 27.8], [-1.69, -11.14, 28.02], [-4.59, -0.39, 27.62], [-5.39, -5.44, 27.83], [-5.74, -7.63, 26.51], [-2.77, -1.42, 26.2], [-3.64, -3.43, 27.27], [-0.33, -10.07, 25.88], [-1.05, -4.82, 26.87], [-4.38, -4.74, 26.72], [-1.43, -11.22, 26.42], [-4.97, -11.23, 26.61], [-3.37, -6.0, 26.43], [-0.79, -12.7, 26.21], [-6.09, -1.83, 25.93], [-2.36, -8.17, 25.92], [-2.84, -10.75, 25.7], [-1.36, -3.08, 25.48], [-5.4, -4.25, 25.56]], "largest_force_eV_per_A": 0.055}, "notes_on_the_results": {"warnings": ["Sr₃SiO₅'s bare levels, and so the dipole, are those of its partly filled plane, and may be far from a real surface's. So may the line-up, where the crystals hardly bond.", "Alone, the slab of Sr₃SiO₅ has rearranged, moving an atom of O by 1.3 Å. Its bare levels are that slab's, and the work is measured against it."]}, "run_times": ["structure search with the learned potential PET-MAD and D3 (266 atoms): 997 s on 16 vCPUs (AMD EPYC).", "r²SCAN+rVV10 potentials and edges of a bulk crystal in our DFT code, 2 runs (5 to 36 atoms): 4 to 10 s each on 16 vCPUs (AMD EPYC).", "HSE06 band edges of a bulk crystal in our DFT code (5 atoms): 6 s on 16 vCPUs (AMD EPYC).", "HSE06 band edges of a bulk crystal in our DFT code (36 atoms): 8 s on 60 vCPUs (AMD EPYC).", "r²SCAN+rVV10 relaxation of a slab in our DFT code, 5 runs (126 to 266 atoms): 65 to 2,220 s each on 16 vCPUs (AMD EPYC).", "r²SCAN+rVV10 single point of a slab in our DFT code, 5 runs (126 to 266 atoms): 63 to 351 s each on 16 vCPUs (AMD EPYC)."]}